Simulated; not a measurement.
{"formula": "Ra2NdCu2NbO8", "space_group": "P4/mmm", "property": "effective masses", "method": {"name": "r²SCAN without spin–orbit coupling or phonons, as the bare bands' conductivity masses, averaged over each edge's carriers at 300 K", "program": "Our DFT code and BoltzTraP2 26.3.1", "known_error": "We have no test on magnets, whose masses depend strongly on the functional."}, "notes": ["A carrier's mass is the harmonic mean over directions.", "The distance to the next band is the least at one k-point, among the states within 0.1 eV of the edge.", "Spin–orbit coupling on its heavy atoms can change the masses markedly.", "Real 4f levels, which are left out, can lie within the gap, and then take the place of a band edge.", "The moments are held in their order, which a real crystal may have lost at 300 K. Another order, even of nearly the same energy, can halve or double a heavy mass.", "Values are capped at 50 mₑ. A heavier mass is only rough, and the interpolation's noise can make it far too light.", "The remaining notes are on the crystal's structure and ground state.", "Nearly all the compounds of Ra from which the hull is built are copies of like elements' compounds, so a missing competing phase is likelier than usual.", "Nd is calculated as trivalent, with its 4f electrons held in the core, so their moment and levels are left out. Its PAW file is pslibrary's, regenerated with an added f projector that was set by agreement with VASP.", "The ground state's values with spin–orbit coupling are our DFT code's without it, plus the changes that VASP finds in r²SCAN, since our DFT code can't add it with our PAW files that hold 4f electrons in the core.", "r²SCAN can choose the wrong magnetic order, or give one to a crystal that really has none."], "caution": "Some of these results are doubtful; see the notes after them.", "structure": {"cell": {"a": 3.983, "c": 12.305}, "sites": [["Ra", "2g", 0, 0, 0.3054], ["Nd", "1a", 0, 0, 0], ["Cu", "2h", 0.5, 0.5, 0.1353], ["Nb", "1d", 0.5, 0.5, 0.5], ["O", "2e", 0, 0.5, 0.5], ["O", "2h", 0.5, 0.5, 0.3403], ["O", "4i", 0, 0.5, 0.1226]], "relaxed_in": "r²SCAN", "starting_structure": "a guess, made by putting other elements into another crystal's structure, with its cell estimated from like compounds, by learned potentials and a fit to DFT's volumes"}, "values": {"electron_mass_mₑ": 0.95, "electron_masses_by_direction_mₑ": {"in the ab plane": 0.66, "along c": 7.0}, "electron_density_of_states_mass_mₑ": 1.8, "effective_density_of_conduction_states_at_300_K_per_cm3": 6.1e+19, "distance_to_the_next_conduction_band_of_its_spin_eV": 0.0, "hole_mass_mₑ": 0.62, "hole_masses_by_direction_mₑ": {"in the ab plane": 0.41, "along c": "over 50"}, "hole_density_of_states_mass_mₑ": 3.2, "effective_density_of_valence_states_at_300_K_per_cm3": 1.4e+20, "distance_to_the_next_valence_band_of_its_spin_eV": 0.0}, "ground_state": {"method": "r²SCAN", "program": "our DFT code", "energy_above_hull_meV_per_atom": 3, "magnetic_order_without_4f_moments": "antiferromagnetic"}, "notes_on_the_results": {"notes": ["Two bands of one spin meet at the conduction bottom, to within 5 meV.", "Holes: 0.41 mₑ in the ab plane and over 1500 along c, with a harmonic mean of 0.62. Their density-of-states mass, with all bands and valleys, is 3.16 mₑ. At the edge's own wavevector, the next band of its spin lies 0.02 eV lower. Among the states within 0.1 eV of the edge, that vertical distance falls to zero.", "The gap of these bands, 0.44 eV, is well under HSE06's, 2.50, but HSE06 can overstate the gaps of such compounds, so either may be the nearer.", "The magnetic cell is twice as large as the crystal's primitive cell. That folds the bands, so the next band can be the same one, brought from another wavevector.", "The remaining notes are on the crystal's structure and ground state.", "Without a U, the gap in r²SCAN of a compound with moments on an open d shell can be several times too narrow."]}, "run_times": {"this_property": ["Our DFT code, r²SCAN single point with band energies, 7 runs (28 atoms, 100 k-points, spin-polarised): from 14 s (bands at 1 k-point) to 5.1 min (bands at 320 k-points) on 16 vCPUs (AMD EPYC), summing to 14 min.", "BoltzTraP2, band interpolation and Boltzmann transport (28 atoms, 8 bands, 597 irreducible k-points): 9 s on 4 vCPUs (AMD EPYC).", "Together these used 3.7 vCPU-hours."]}}